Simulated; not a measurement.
{"material": "I4/mmm Sr₃Ti₂O₇(001) on I-42d MgGeP₂(001)", "family": "junctions of semiconductors and insulators", "design": {"substrate": "MgGeP2", "film": "Sr3Ti2O7", "fit": 1}, "method": "One abrupt interface between two stoichiometric slabs in vacuum, at 0 K, with the film strained to the substrate. Indices are on the axes of each space group's standard setting. Each crystal was relaxed beforehand in r²SCAN+rVV10 in VASP. The learned potential PET-MAD ranked its faces and endings, and with D3 chose the arrangement, and but for magnetic metals and some other magnets set the film's thinning and inner displacements and each slab's far face, which DFT holds as they are. r²SCAN+rVV10 in our DFT code (PAW, 480 eV, dipole correction) relaxed up to 6 Å on each side of the interface, and the same atoms of each slab alone, for up to three pairs of endings. The values are those of the pair with the highest work of separation less the cost of its two cuts, which is the potential's less what the bare slabs gain in DFT. Band edges are those of the unstrained bulk crystals in HSE06, plus any spin–orbit shift from r²SCAN in VASP, lined up by the atoms' potentials in each slab's middle, and followed to the interface along any field there.", "check_against_measurements": {"summary": "The valence offsets were compared with published measurements on 103 pairs, whatever face was measured, and the conduction offsets on 40, many of them derived from measured gaps. They were 0.91 and 0.93 eV off (root mean square). Half of the valence offsets were within 0.38 eV, but 19 missed by over 1 eV, and the worst by 3.9 eV. Sorted afterwards, those with a face that is said to be made neutral by a partly filled plane, or with a warning of a field, did no better than predicting no change, and those with a gap of over 6 eV were about 1.2 eV off. The work and the dipole are unchecked. About a fifth of the library was added after this comparison: most of its magnets, ordered alloys and semimetals, every crystal of over 24 atoms, and those with Pr, Nd or a noble gas.", "properties": {"valence offset": {"bar": "missed, with a mean error in a change of 0.92 eV, against a bar of 0.35 and 1.76 for predicting no change", "least_change_taken_as_resolved": "0.95 eV"}, "conduction offset": {"bar": "missed, with a mean error in a change of 0.70 eV, against a bar of 0.35 and 1.42 for predicting no change", "least_change_taken_as_resolved": "0.95 eV"}}}, "known_limit": "Our DFT code often warns that a k-mesh, which is shifted off Γ, lacks the crystal's symmetry. For 107 bulk crystals with that warning, the HSE06 gaps were within 0.1 eV of VASP's. Its effect on the slabs is untested.", "warnings": ["Nothing tests how far the two crystals would react in time, or whether this interface could be grown. Other faces, endings or oxygen contents can give very different values."], "caution": "Some of these results are doubtful; see the notes after them.", "substrate": {"formula": "MgGeP2", "space_group": "I-42d", "lattice_lengths_A": [5.746, 5.746, 10.588], "face": "(001)", "cells_in_the_ending": 1, "outer_planes_before_relaxing": "P, MgGe at 1.3 Å, P₂ at 2.6 Å (the cut goes through a plane of P₂, and leaves it partly filled, with P)", "on_the_relaxed_bare_face": "each element's outermost atom lies at a depth of 0.0 Å for P, 0.7 Å for Mg and 0.9 Å for Ge", "hse06_gap_eV": 2.09, "r2scan_rvv10_gap_without_spin_orbit_coupling_eV": 1.67, "spin_orbit_coupling_included": true, "bare_ionisation_energy_eV": 5.22, "bare_electron_affinity_eV": 3.14}, "film": {"formula": "Sr3Ti2O7", "space_group": "I4/mmm", "lattice_lengths_A": [3.896, 3.896, 20.329], "face": "(001)", "cells_in_the_ending": 1, "outer_planes_before_relaxing": "SrO, TiO₂ at 2.0 Å", "on_the_relaxed_bare_face": "each element's outermost atom lies at a depth of 0.0 Å for O, 0.2 Å for Sr and 1.9 Å for Ti", "note": "The lattice lengths are the unstrained crystal's, and the bare levels the strained film's.", "hse06_gap_eV": 3.45, "r2scan_rvv10_gap_without_spin_orbit_coupling_eV": 2.35, "spin_orbit_coupling_included": true, "bare_ionisation_energy_eV": 4.91, "bare_electron_affinity_eV": 1.46}, "fit": "2 cells of Sr₃Ti₂O₇(001) on 1 of MgGeP₂(001), with [1-10] along [100], in 33.0 Å² and 76 atoms; the film is strained by +4.3% and +4.3% in the plane and −2.5% along its normal", "values": {"valence_offset_eV": -3.06, "conduction_offset_eV": -1.7, "work_of_separation_J_per_m2": 1.13, "shortest_distance_across_A": 1.73, "interface_dipole_eV": -3.38, "alignment": "staggered (type II), with the lower conduction edge in Sr₃Ti₂O₇ and the higher valence edge in MgGeP₂"}, "standard_errors": {"valence_offset_eV": 0.2, "conduction_offset_eV": 0.2, "interface_dipole_eV": 0.2}, "definitions": {"valence_offset_eV": "The film's valence edge less the substrate's.", "conduction_offset_eV": "The film's conduction edge less the substrate's.", "work_of_separation_J_per_m2": "The energy to part the interface into two relaxed slabs, with the film still strained.", "shortest_distance_across_A": "The shortest distance between an atom of the substrate and one of the film.", "interface_dipole_eV": "How far joining raises the film's levels against the substrate's, from where a common vacuum level puts them.", "standard_errors": "Rough allowances for tied endings, a field in a slab, charge in r²SCAN's bands or a semimetal's gap on the k-mesh. They aren't statistical, and leave out the method's own error."}, "search": ["the learned potential PET-MAD, with D3's dispersion, relaxed 64 placings, and has a work of separation of 1.17 J/m² for this one", "MgGeP₂ ends, before relaxing and in one cell of its face, in P, MgGe at 1.3 Å, P₂ at 2.6 Å (the cut goes through a plane of P₂, and leaves it partly filled, with P)", "Sr₃Ti₂O₇ ends, before relaxing and in one cell of its face, in SrO, TiO₂ at 2.0 Å"], "other_endings": [], "bonding": "shortest distance across 1.73 Å (O–P, the film's atom first); contacts within 1.17 times their covalent radii and 0.7 Å of both atoms' shortest: O–P 3.0 per nm² at 1.73 Å, O–Mg 3.0 per nm² at 2.05 Å, Sr–Ge 6.1 per nm² at 3.33–3.44 Å", "structure": {"cell_A": [[5.746, 0.0, 0.0], [0.0, 5.746, 0.0], [0.0, 0.0, 50.4]], "symbols": "P Mg Ge P P Mg Ge P P Mg Ge P P Mg Ge P P Mg Ge P P Mg Ge P P Mg Ge P O Sr Ti O O Sr O O O Ti Sr O O Sr Ti O O Sr O O O Ti Sr O O Sr Ti O O Sr O O O Ti Sr O O Sr Ti O O Sr O O O Ti Sr O", "substrate_atoms": 28, "positions_from_the_learned_potential_A": [[1.78, 5.03, 6.61], [2.58, 3.06, 7.9], [0.43, 5.41, 8.25], [1.27, 1.48, 9.39], [4.48, 4.21, 9.29], [2.94, 0.01, 10.64], [5.73, 2.87, 10.75], [4.31, 1.6, 12.05], [1.46, 4.16, 12.0], [0.0, 0.0, 13.35], [2.87, 2.87, 13.35], [4.14, 4.31, 14.68], [1.61, 1.44, 14.68], [0.0, 2.87, 16.0], [2.87, 0.0, 16.0], [1.44, 4.48, 17.32], [4.31, 1.26, 17.32], [2.87, 2.87, 18.65], [0.0, 0.0, 18.65], [1.27, 1.46, 19.91], [4.46, 4.31, 20.0], [2.85, 0.08, 21.3], [0.01, 2.82, 21.29], [4.33, 1.62, 22.68], [1.29, 4.29, 22.57], [5.24, 5.31, 24.17], [3.2, 3.42, 23.64], [1.65, 2.27, 24.9], [2.35, 5.03, 43.79], [4.92, 5.05, 43.55], [2.07, 5.04, 41.94], [0.8, 3.65, 41.9], [0.81, 0.69, 41.9], [4.94, 5.06, 39.97], [2.34, 5.03, 39.99], [3.68, 0.77, 38.1], [3.69, 3.56, 38.1], [2.08, 5.06, 38.06], [5.0, 5.06, 36.37], [2.3, 5.03, 36.16], [5.16, 5.01, 33.92], [2.14, 5.08, 33.71], [4.97, 5.09, 32.02], [0.8, 0.76, 31.99], [0.82, 3.56, 31.99], [2.09, 5.03, 30.09], [5.21, 4.9, 30.05], [3.65, 3.71, 28.05], [3.75, 0.75, 28.33], [4.94, 5.11, 28.14], [2.09, 5.05, 26.36], [5.18, 5.31, 26.19], [5.23, 2.16, 43.79], [2.05, 2.18, 43.55], [4.94, 2.17, 41.94], [3.67, 0.77, 41.9], [3.68, 3.56, 41.9], [2.07, 2.19, 39.97], [5.21, 2.15, 39.99], [0.81, 3.64, 38.1], [0.82, 0.69, 38.1], [4.95, 2.18, 38.06], [2.13, 2.19, 36.37], [5.17, 2.15, 36.16], [2.29, 2.14, 33.92], [5.01, 2.2, 33.71], [2.1, 2.21, 32.02], [3.67, 3.63, 31.99], [3.7, 0.68, 31.99], [4.97, 2.26, 30.09], [2.32, 2.25, 30.07], [0.86, 0.71, 28.28], [0.8, 3.49, 28.03], [2.06, 2.14, 28.23], [4.88, 2.21, 26.39], [2.46, 1.77, 26.34]], "relaxed_positions_A": [[1.78, 5.03, 6.61], [2.58, 3.06, 7.9], [0.43, 5.41, 8.25], [1.27, 1.48, 9.39], [4.48, 4.21, 9.29], [2.94, 0.01, 10.64], [5.73, 2.87, 10.75], [4.31, 1.6, 12.05], [1.46, 4.16, 12.0], [0.0, 0.0, 13.35], [2.87, 2.87, 13.35], [4.14, 4.31, 14.68], [1.61, 1.44, 14.68], [0.0, 2.87, 16.0], [2.87, 0.0, 16.0], [1.44, 4.48, 17.32], [4.31, 1.26, 17.32], [2.87, 2.87, 18.65], [0.0, 0.0, 18.65], [1.27, 1.48, 19.91], [4.46, 4.31, 20.0], [2.84, 0.09, 21.27], [0.02, 2.84, 21.3], [4.32, 1.61, 22.68], [1.3, 4.31, 22.57], [5.22, 5.3, 24.16], [3.17, 3.37, 23.67], [1.64, 2.21, 24.94], [2.37, 5.01, 43.79], [4.94, 5.04, 43.56], [2.08, 5.03, 41.94], [0.81, 3.63, 41.9], [0.82, 0.68, 41.9], [4.96, 5.04, 39.98], [2.35, 5.01, 39.99], [3.69, 0.75, 38.11], [3.71, 3.54, 38.11], [2.09, 5.04, 38.07], [5.01, 5.05, 36.38], [2.31, 5.01, 36.17], [5.17, 5.0, 33.93], [2.15, 5.06, 33.72], [4.98, 5.07, 32.03], [0.81, 0.74, 31.99], [0.84, 3.54, 31.99], [2.11, 5.01, 30.09], [5.22, 4.9, 30.08], [3.67, 3.69, 28.09], [3.75, 0.73, 28.35], [4.94, 5.09, 28.14], [2.08, 5.03, 26.36], [5.17, 5.29, 26.21], [5.24, 2.14, 43.79], [2.06, 2.16, 43.56], [4.95, 2.16, 41.94], [3.69, 0.76, 41.9], [3.69, 3.55, 41.9], [2.08, 2.17, 39.98], [5.23, 2.14, 39.99], [0.82, 3.62, 38.11], [0.83, 0.67, 38.11], [4.96, 2.17, 38.07], [2.14, 2.17, 36.38], [5.18, 2.14, 36.17], [2.3, 2.12, 33.93], [5.03, 2.19, 33.72], [2.11, 2.2, 32.03], [3.68, 3.62, 31.99], [3.71, 0.67, 31.99], [4.98, 2.24, 30.1], [2.33, 2.23, 30.1], [0.85, 0.7, 28.29], [0.82, 3.48, 28.05], [2.06, 2.11, 28.24], [4.89, 2.2, 26.41], [2.5, 1.76, 26.37]], "largest_force_eV_per_A": 0.014}, "notes_on_the_results": {"warnings": ["MgGeP₂'s bare levels, and so the dipole, are those of its partly filled plane, and may be far from a real surface's. So may the line-up, where the crystals hardly bond.", "In the slab of Sr₃Ti₂O₇, the elements' potentials have shifted from the bulk's by amounts that differ by 0.34 eV, and their mean places its edges.", "In r²SCAN's narrower gaps the two crystals' bands overlap, so charge that passes between them may make the offsets too small.", "The crystals have begun to react or mix, and the values include that. These atoms have lost at least half of their shortest bonds to their own crystal, and are bonded to the other: 1 P of MgGeP₂ (from Mg to O).", "Alone, the slab of MgGeP₂ has rearranged, moving an atom of P by 2.3 Å. Its bare levels are that slab's, and the work is measured against it."]}, "run_times": ["structure search with the learned potential PET-MAD and D3 (76 atoms): 156 s on 16 vCPUs (AMD EPYC).", "r²SCAN+rVV10 potentials and edges of a bulk crystal in our DFT code, 2 runs (8 to 12 atoms): 5 to 9 s each on 16 vCPUs (AMD EPYC).", "HSE06 band edges of a bulk crystal in our DFT code, 2 runs (8 to 12 atoms): 10 to 14 s each on 16 vCPUs (AMD EPYC).", "r²SCAN+rVV10 relaxation of a slab in our DFT code, 3 runs (28 to 76 atoms): 67 to 471 s each on 16 vCPUs (Intel Xeon).", "r²SCAN+rVV10 single point of a slab in our DFT code, 3 runs (28 to 76 atoms): 27 to 86 s each on 16 vCPUs (Intel Xeon)."]}